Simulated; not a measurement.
{"formula": "Y3Mg3PtSi2", "space_group": "P-62m", "property": "orbital make-up of the electronic states", "method": {"name": "r²SCAN, with Löwdin's projections of the states", "program": "our DFT code", "known_error": "In our tests on 61 crystals, our DFT code and VASP agreed within 0.05 eV on a centre and 1 point on a share nine times in ten, but another choice of orbitals often changes a share by 10 to 60% of itself, and typically moves a centre by 0.1 eV, or by 0.3 for an early metal's d and 0.7 for a metal's p."}, "notes": ["Our DFT code projects the states on free atoms' orbitals, made orthogonal by Löwdin's method, and our own script averages over energy, so counts and shares are approximate.", "A shell's centre is the mean energy of the middle 80% of its filled states, over all its element's atoms, and its marks are the means around their 10% and 90% points. Its count includes its share of the bonds, so a formally empty shell has one too.", "Energies are from the Fermi level, and states are counted down to −12 eV, or −17 for Y 4d and Si 3p. A shell may have gaps between its marks, so its centre is a mean and needn't be a level. Weight in a distant band can pull a mark far out, and the centre too.", "Densities of states are of both spins, and are converged to about 5%, except beside narrow peaks and in dips. Those at the Fermi level are averaged over about 0.1 eV, so beside a steep edge they take in its tail.", "The rest of the states lies in shells that aren't named, such as most elements' outer s, or in no orbital, as between the atoms. Most metals' empty p shells aren't projected on, so their neighbours' counts and shares take in part of that weight.", "The d shell of Y is wide enough to take in part of the neighbours' states, so its weight in the filled states and at the Fermi level can be too high.", "These states are calculated without spin–orbit coupling, which would split Pt 5d."], "structure": {"cell": {"a": 7.231, "c": 4.249}, "sites": [["Y", "3f", 0.4148, 0, 0], ["Mg", "3g", 0.7597, 0, 0.5], ["Pt", "1a", 0, 0, 0], ["Si", "2d", "1/3", "2/3", 0.5]], "relaxed_in": "r²SCAN", "starting_structure": "a guess, made by putting other elements into another crystal's structure, and relaxing or resizing it with learned potentials"}, "values": {"filled_shells": {"Y 4d": {"electrons_per_atom": 2.2, "centre_eV": -2.06, "lower_mark_eV": -5.6, "upper_mark_eV": -0.4}, "Pt 5d": {"electrons_per_atom": 9.2, "centre_eV": -3.29, "lower_mark_eV": -4.0, "upper_mark_eV": -2.5}, "Si 3p": {"electrons_per_atom": 3.6, "centre_eV": -2.2, "lower_mark_eV": -3.9, "upper_mark_eV": -0.9}}, "states_at_the_fermi_level_per_eV_per_atom": 0.32, "mean_states_per_eV_per_atom_in_ranges_from_the_fermi_level": {"−1.5 to 0 eV": 0.52, "−0.3 to 0 eV": 0.39, "0 to 0.3 eV": 0.31, "0 to 1.5 eV": 0.45}, "shares_at_the_fermi_level_percent": {"Y 4d": 51, "Si 3p": 13, "Pt 5d": 3, "the rest": 33}, "states_at_the_fermi_level_per_eV_per_atom_of_its_element": {"Y 4d": 0.49, "Pt 5d": 0.095, "Si 3p": 0.18}}, "ground_state": {"method": "r²SCAN", "program": "our DFT code", "energy_above_hull_meV_per_atom": 0, "magnetic_order": "none"}, "notes_on_the_results": {"notes": ["Within 1.5 eV of the Fermi level the density of states, per eV and atom and averaged over about 0.1 eV, is highest (0.92) at +1.45 eV. Within 1.5 eV of the Fermi level it is lowest (0.17) at +0.40 eV."]}, "run_times": {"this_property": ["Our DFT code, r²SCAN single point with density of states (9 atoms, 324 k-points, 1,936-point k-mesh for the density of states): 22 s on 16 vCPUs (AMD EPYC)."]}}